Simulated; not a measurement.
{"formula": "Cr3MnPt12", "space_group": "P4/mmm", "property": "Bader charges", "method": {"name": "r²SCAN, with Bader's analysis of the density", "program": "our DFT code", "known_error": "In our tests on over 100 crystals, our DFT code's and VASP's mean charges of an element differed by 0.01 e in the median, and by about 0.3 e at most, in perchlorates, where our DFT code's match a calculation with all the electrons."}, "notes": ["A Bader charge is not an oxidation state: in a salt it's usually smaller, and in an alloy it also counts how the atoms share the space.", "Our own script averages the atoms' charges, and gives any maximum of the density on a bond between two like atoms of a non-metal or metalloid to those atoms.", "Electrons between the atoms, as in an electride, count as an atom's unless the density has a maximum there.", "The values leave out spin–orbit coupling.", "The remaining notes are on the crystal's structure and ground state.", "A non-collinear magnetic order, of which none was calculated, may be lower.", "r²SCAN can give a metal moments that are too large, or that the real one lacks, and can choose the wrong order."], "caution": "The crystal's structure or ground state is in some doubt; see the notes after the results.", "structure": {"cell": {"a": 3.906, "c": 15.587}, "sites": [["Cr", "1a", 0, 0, 0], ["Cr", "2g", 0, 0, 0.2494], ["Mn", "1b", 0, 0, 0.5], ["Pt", "1c", 0.5, 0.5, 0], ["Pt", "1d", 0.5, 0.5, 0.5], ["Pt", "2h", 0.5, 0.5, 0.2495], ["Pt", "4i", 0, 0.5, 0.1249], ["Pt", "4i", 0, 0.5, 0.374]], "relaxed_in": "r²SCAN", "starting_structure": "a guess, made by putting other elements into another crystal's structure, and relaxing or resizing it with learned potentials"}, "values": {"mean_charges_e": {"Cr": 1.19, "Mn": 1.12, "Pt": -0.39}, "mean_basin_volumes_Å3": {"Cr": 9.4, "Mn": 9.6, "Pt": 16.7}}, "ground_state": {"method": "r²SCAN", "program": "our DFT code", "energy_above_hull_meV_per_atom": 0, "magnetic_order": "antiferromagnetic"}, "notes_on_the_results": {"notes": ["The remaining notes are on the crystal's structure and ground state.", "In its magnetic order, a distortion strains the crystal by up to 0.3% and shifts atoms by up to 0.04 Å, which is averaged out in the structure that is given."]}, "run_times": {"this_property": ["Our DFT code, r²SCAN single point with Bader charges (64 atoms, 216 k-points, spin-polarised): 12 min on 32 vCPUs (Intel Xeon)."]}}